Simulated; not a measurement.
{"material": "amorphous As₁₆Sb₈Se₇₆", "family": "chalcogenide glasses", "design": {"Ge": 0, "As": 16, "Sb": 8, "Si": 0, "Ga": 0, "chalcogens": {"Se": 100}}, "nominal_atomic_percent": {"As": 16, "Sb": 8, "Se": 76.0}, "method": "One small cell of this glass. Two learned potentials were used, both NEPs fitted to r²SCAN-D3. The second is the first, fitted further with 1,739 structures of Sb with S, Se or Te. The second quenched this cell from the melt, at the density of its own larger glasses. The first's quench, which is also among the runs, only gave the glass's own record its density. r²SCAN-D3 in the DFT code relaxed the atoms without spin, with the volume held, and HSE06 was run on the result. A gap lies between a cell's highest filled and lowest empty levels at Γ. The gap without tail states leaves about four orbitals per hundred atoms out of each band. The formation energy is from the elements' crystals, with no correction. The quench is many orders of magnitude faster than any real melt's, and the glass has no hydrogen or pores, so a deposited film may be denser or lighter. This composition may crystallise or unmix when it is really melted. The potentials' structures are approximate, which can leave the gaps a little too narrow, and the second's haven't been compared with measurements. No glass with Sb and without Ge was compared with measurements.", "check_against_measurements": "None of these values has been checked against measurements.", "atoms_in_the_cell": {"As": 13, "Sb": 7, "Se": 62}, "shows_crystalline_order": false, "formation_energy_ev_per_atom": -0.014, "r2scan_gap_ev": null, "r2scan_gap_without_tail_states_ev": 1.609, "hse06_gap_ev": null, "hse06_gap_without_tail_states_ev": 2.13, "relaxation": {"converged": true, "largest_force_left_ev_per_angstrom": 0.042}, "structure_from_the_learned_potential": {"cubic_cell_side_angstrom": 13.615, "positions_angstrom": {"As": [[2.903, 10.289, 6.239], [3.652, 6.804, 6.068], [7.166, 11.829, 8.19], [2.708, 5.055, 13.374], [11.716, 10.601, 2.642], [12.609, 3.825, 7.08], [0.64, 13.035, 3.214], [10.418, 0.11, 3.408], [6.497, 11.026, 2.902], [8.849, 3.127, 12.17], [11.589, 1.88, 0.745], [6.353, 1.739, 2.587], [13.23, 12.898, 9.041]], "Sb": [[13.12, 6.421, 1.437], [4.619, 9.254, 9.34], [10.356, 6.02, 10.337], [4.472, 12.535, 11.186], [5.816, 5.343, 3.116], [13.452, 8.161, 5.208], [1.254, 2.231, 10.451]], "Se": [[11.954, 1.153, 5.015], [13.466, 8.847, 2.607], [8.998, 0.737, 11.759], [0.53, 4.929, 12.23], [5.73, 0.119, 7.684], [5.878, 10.068, 7.186], [0.731, 6.098, 10.172], [2.369, 1.313, 0.364], [3.907, 2.649, 11.471], [6.79, 11.398, 10.532], [2.564, 1.227, 8.357], [10.355, 10.905, 9.416], [8.411, 11.005, 4.379], [3.626, 12.318, 4.943], [12.069, 9.331, 9.876], [9.152, 3.789, 9.889], [0.187, 4.528, 5.037], [6.556, 4.622, 6.721], [1.519, 4.44, 8.762], [2.373, 10.198, 0.046], [10.6, 8.166, 13.601], [4.561, 10.504, 12.893], [8.438, 7.85, 3.029], [6.656, 8.83, 1.85], [10.09, 10.262, 0.833], [10.613, 2.78, 6.079], [12.469, 1.461, 9.532], [9.986, 6.848, 6.242], [7.447, 12.308, 1.08], [8.553, 13.319, 4.884], [6.043, 6.945, 6.567], [6.089, 3.647, 1.182], [6.044, 5.907, 12.196], [0.498, 10.548, 5.967], [1.27, 8.839, 12.055], [12.99, 10.267, 11.822], [10.778, 13.587, 13.063], [9.446, 6.591, 1.317], [2.998, 11.282, 9.475], [1.04, 1.664, 2.23], [9.702, 2.108, 2.263], [6.664, 1.542, 9.346], [7.324, 7.818, 11.707], [2.776, 11.924, 2.807], [7.595, 4.195, 4.672], [1.03, 13.554, 7.195], [2.67, 7.945, 8.0], [1.281, 0.077, 12.275], [3.769, 4.047, 4.102], [13.102, 12.1, 1.321], [3.829, 6.837, 12.138], [5.628, 0.186, 0.845], [11.277, 12.264, 7.746], [3.416, 8.652, 4.508], [11.577, 6.11, 7.826], [12.095, 5.242, 3.594], [2.049, 6.227, 1.809], [8.29, 7.473, 9.587], [10.966, 8.889, 5.618], [5.013, 3.254, 9.532], [11.089, 3.656, 12.825], [4.398, 1.793, 4.076]]}}, "structure_relaxed_by_dft": {"cubic_cell_side_angstrom": 13.615, "positions_angstrom": {"As": [[2.526, 10.571, 6.358], [3.39, 6.892, 6.448], [7.216, 11.877, 8.405], [3.611, 4.766, 12.706], [11.733, 10.435, 2.671], [12.686, 3.13, 6.881], [0.515, 12.952, 3.243], [9.806, 13.331, 3.147], [6.241, 10.796, 2.504], [8.748, 3.589, 12.121], [11.346, 1.631, 0.64], [6.497, 1.749, 2.865], [13.2, 13.546, 8.942]], "Sb": [[13.481, 5.783, 1.587], [4.692, 9.968, 9.985], [10.447, 6.218, 10.215], [4.131, 12.955, 11.934], [5.348, 5.315, 3.271], [13.457, 8.213, 5.118], [1.888, 2.468, 10.096]], "Se": [[11.508, 0.331, 4.758], [13.363, 8.647, 2.506], [8.334, 1.223, 12.276], [1.343, 4.364, 12.046], [5.767, 0.062, 7.766], [5.637, 10.331, 7.5], [1.547, 6.25, 9.781], [2.651, 1.62, 0.98], [4.977, 2.822, 11.913], [6.745, 11.49, 10.753], [2.42, 1.528, 7.393], [10.925, 10.765, 8.624], [7.93, 10.696, 4.272], [3.358, 12.411, 4.991], [13.04, 10.089, 9.105], [9.485, 3.822, 9.84], [0.187, 4.407, 5.145], [6.252, 4.804, 6.902], [1.886, 4.357, 8.265], [2.222, 9.851, 0.172], [10.786, 7.845, 13.605], [4.369, 10.498, 13.102], [8.312, 7.71, 2.804], [6.467, 8.602, 1.546], [10.218, 9.885, 0.804], [10.656, 2.262, 5.885], [12.93, 1.976, 10.1], [10.382, 6.385, 6.248], [7.368, 12.28, 0.948], [7.927, 13.0, 4.668], [5.73, 7.079, 7.055], [6.182, 3.677, 1.451], [6.482, 6.146, 12.035], [0.144, 10.696, 5.813], [1.092, 8.526, 12.179], [12.779, 9.655, 11.517], [10.448, 0.28, 12.483], [9.375, 6.291, 1.394], [2.895, 11.889, 9.918], [0.849, 1.62, 2.438], [9.459, 1.874, 2.139], [6.89, 1.934, 8.694], [7.538, 8.072, 11.324], [2.636, 11.914, 2.83], [7.312, 4.585, 4.827], [0.329, 0.908, 6.603], [2.228, 8.057, 8.226], [1.825, 0.156, 12.887], [3.455, 3.671, 3.929], [12.902, 12.077, 1.348], [4.252, 6.348, 11.008], [5.581, 0.193, 1.203], [10.884, 13.186, 8.908], [3.129, 8.758, 4.884], [11.883, 6.105, 8.037], [12.185, 4.488, 3.424], [2.113, 6.121, 2.458], [8.529, 7.605, 9.204], [10.873, 8.579, 5.554], [5.106, 3.174, 9.515], [10.938, 3.754, 13.197], [4.763, 1.821, 4.56]]}}, "notes_on_the_results": {"why_null": "Values of r2scan_gap_ev and hse06_gap_ev that aren't known to be sound are left out."}, "run_times": ["the first learned potential's quench at 0.5 K/ps in LAMMPS, 4 melts to a run, 4 runs (400 atoms): 4,062 to 4,581 s each on 4 vCPUs (AMD EPYC, Intel Xeon).", "the second learned potential's quench at 0.5 K/ps in LAMMPS, 16 melts to a run: 6,333 s on 16 vCPUs (AMD EPYC).", "the second learned potential's quench of small cells in LAMMPS, 6 cells to a run: 140 s on 8 vCPUs (AMD EPYC).", "r²SCAN-D3 relaxation of the atoms in the DFT code, 6 cells to a run: 491 s on 16 vCPUs (Intel Xeon).", "HSE06 single point, 6 cells to a run: 795 s on 16 vCPUs (Intel Xeon).", "r²SCAN-D3 single point, 6 cells to a run: 90 s on 16 vCPUs (AMD EPYC)."]}